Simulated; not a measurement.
{"material": "Pa-3 PdSb₂(100) on Fm-3m SrPo(100)", "family": "metals on semiconductors and insulators", "design": {"substrate": "SrPo", "film": "PdSb2", "fit": 1}, "method": "One abrupt interface between two stoichiometric slabs in vacuum, at 0 K, with the film strained to the substrate. Indices are on the axes of each space group's standard setting. Each crystal was relaxed beforehand in r²SCAN+rVV10 in VASP. The learned potential PET-MAD ranked its faces and endings, and with D3 chose the arrangement, and but for magnetic metals and some other magnets set the film's thinning and inner displacements and each slab's far face, which DFT holds as they are. r²SCAN+rVV10 in our DFT code (PAW, 480 eV, dipole correction) relaxed up to 6 Å on each side of the interface, and the same atoms of each slab alone, for up to three pairs of endings. The values are those of the pair with the highest work of separation less the cost of its two cuts, which is the potential's less what the bare slabs gain in DFT. Band edges are those of the unstrained bulk crystals in HSE06, plus any spin–orbit shift from r²SCAN in VASP, lined up by the atoms' potentials in each slab's middle, and followed to the interface along any field there.", "check_against_measurements": {"summary": "The barriers were compared with published measurements on 249 pairs, whatever face was measured and with a pair's two barriers related by its measured gap, and were 0.45 eV off for electrons and 0.53 for holes (root mean square), with the largest misses on wide gaps. Their differences between two substrates under one metal beat predicting none, though for electrons only narrowly without the gaps of over 5 eV, but those between two metals on one substrate didn't: they were 0.44 eV off against 0.38, though 70% of those measured at 0.2 eV or more had the right sign. The works were compared with those of 62 pairs, mostly from liquid drops on ceramics or glass and then raised by 28% (the median by which the solid metals' calculated surface energies exceed their liquids' measured surface tensions), and were 0.76 J/m² too high on average, most of all on nitrides, SiC and diamond, and their differences were worse than predicting none (1.04 against 0.54 J/m²). The dipole is unchecked. Where two metals' barriers were calculated to differ by 0.65 eV or more, the measured difference was typically a third of that, so a ranking of metals is the calculation's, and may not hold in real contacts. The 25 electron barriers that were calculated at 0.6 eV or less, with 1.5 eV or more for holes, were 0.5 eV too low on average. About a fifth of the library was added after this comparison: most of its magnets, ordered alloys and semimetals, every crystal of over 24 atoms, and those with Pr, Nd or a noble gas. Eleven electron barriers with those metals, seven of them Cr's, were then 0.77 eV off, or 0.43 without Cr on BN, which was 2.2 eV too low. Three more were stopped unfinished.", "properties": {"electron barrier": {"bar": "missed, with an error in a change of substrate of 0.63 eV, against a bar of 0.40 and 1.31 for predicting no change", "least_change_taken_as_resolved": "0.65 eV"}, "hole barrier": {"bar": "missed, with an error in a change of substrate of 0.80 eV, against a bar of 0.40 and 1.71 for predicting no change", "least_change_taken_as_resolved": "0.8 eV"}}, "failed": {"a barrier's change between two metals on one substrate": "an error of 0.44 eV, against a bar of 0.40 and 0.38 for predicting no change", "work of separation": "an error in a change of 1.04 J/m², against a bar of 0.45 and 0.54 for predicting no change"}}, "warnings": ["Nothing tests how far the two crystals would react in time, or whether this interface could be grown. Other faces, endings or oxygen contents can give very different values."], "caution": "Some of these results are doubtful; see the notes after them.", "substrate": {"formula": "SrPo", "space_group": "Fm-3m", "lattice_lengths_A": [6.816, 6.816, 6.816], "face": "(100)", "cells_in_the_ending": 1, "outer_planes_before_relaxing": "SrPo, SrPo at 3.4 Å", "on_the_relaxed_bare_face": "each element's outermost atom lies at a depth of 0.0 Å for Po and 0.2 Å for Sr", "hse06_gap_eV": 1.49, "r2scan_rvv10_gap_without_spin_orbit_coupling_eV": 1.92, "spin_orbit_coupling_included": true, "bare_ionisation_energy_eV": 3.97, "bare_electron_affinity_eV": 2.48}, "film": {"formula": "PdSb2", "space_group": "Pa-3", "lattice_lengths_A": [6.495, 6.495, 6.495], "face": "(100)", "cells_in_the_ending": 1, "outer_planes_before_relaxing": "Sb₂, Pd₂ at 0.8 Å, Sb₂ at 1.6 Å", "on_the_relaxed_bare_face": "each element's outermost atom lies at a depth of 0.0 Å for Sb and 0.8 Å for Pd", "note": "The lattice lengths are the unstrained crystal's, and the bare levels the strained film's.", "bare_work_function_eV": 4.66}, "fit": "1 cell of PdSb₂(100) on 2 of SrPo(100), with [001] along [001], in 46.5 Å² and 48 atoms; the film is strained by +4.9% and +4.9% in the plane and −4.5% along its normal", "values": {"electron_barrier_eV": 1.52, "hole_barrier_eV": -0.03, "work_of_separation_J_per_m2": 0.63, "shortest_distance_across_A": 3.3, "interface_dipole_eV": 0.67}, "standard_errors": {}, "definitions": {"electron_barrier_eV": "The substrate's conduction edge less the Fermi level.", "hole_barrier_eV": "The Fermi level less the substrate's valence edge.", "work_of_separation_J_per_m2": "The energy to part the interface into two relaxed slabs, with the film still strained.", "shortest_distance_across_A": "The shortest distance between an atom of the substrate and one of the film.", "interface_dipole_eV": "How far joining raises the film's levels against the substrate's, from where a common vacuum level puts them."}, "search": ["the learned potential PET-MAD, with D3's dispersion, relaxed 32 placings, and has a work of separation of 0.68 J/m² for this one", "SrPo ends, before relaxing and in one cell of its face, in SrPo, SrPo at 3.4 Å", "PdSb₂ ends, before relaxing and in one cell of its face, in Sb₂, Pd₂ at 0.8 Å, Sb₂ at 1.6 Å"], "other_endings": [], "bonding": "shortest distance across 3.30 Å (Pd–Sr, the film's atom first); contacts within 1.17 times their covalent radii and 0.7 Å of both atoms' shortest: Pd–Sr 4.3 per nm² at 3.30 Å, Sb–Sr 8.6 per nm² at 3.69–3.87 Å", "structure": {"cell_A": [[4.819, 4.819, 0.0], [-4.819, 4.819, 0.0], [0.0, 0.0, 43.2]], "symbols": "Sr Po Sr Po Sr Po Sr Po Sr Po Sr Po Sr Po Sr Po Sr Po Sr Po Sr Po Sr Po Sb Sb Pd Pd Sb Sb Sb Sb Pd Pd Sb Sb Sb Sb Pd Pd Sb Sb Sb Sb Pd Pd Sb Sb", "substrate_atoms": 24, "positions_from_the_learned_potential_A": [[2.4, 2.42, 6.73], [-0.01, 4.83, 6.61], [-0.0, 0.01, 10.02], [2.41, 2.41, 10.05], [2.41, 2.41, 13.42], [-0.0, 4.82, 13.42], [0.0, 0.0, 16.83], [-2.41, 7.23, 16.83], [-2.38, 7.23, 20.19], [-4.79, 4.81, 20.23], [-0.01, 9.62, 23.73], [-2.42, 7.17, 23.49], [2.4, 7.24, 6.73], [4.81, 4.83, 6.61], [-0.0, 4.83, 10.02], [2.41, 7.23, 10.05], [2.41, 7.23, 13.42], [4.82, 4.82, 13.42], [0.0, 4.82, 16.83], [2.41, 7.23, 16.83], [-2.36, 2.4, 20.18], [0.02, 4.83, 20.23], [-0.01, 4.78, 23.72], [2.35, 7.2, 23.48], [-3.08, 5.1, 36.59], [0.32, 6.53, 36.58], [-2.12, 2.7, 35.81], [-2.09, 7.48, 35.81], [3.81, 5.09, 35.55], [0.31, 3.78, 35.55], [-2.57, 5.63, 33.72], [0.84, 7.04, 33.71], [-0.15, 4.57, 33.01], [4.6, 4.64, 33.02], [2.2, 3.45, 32.37], [-1.34, 2.18, 32.36], [-3.85, 4.49, 30.59], [-0.29, 5.76, 30.57], [2.1, 6.95, 29.98], [-2.66, 6.87, 30.02], [3.17, 4.51, 29.36], [-0.26, 3.13, 29.34], [-2.34, 5.97, 27.49], [1.19, 7.28, 27.45], [0.07, 4.9, 27.01], [-4.71, 4.87, 26.99], [2.5, 3.9, 26.46], [-0.9, 2.47, 26.47]], "relaxed_positions_A": [[2.4, 2.42, 6.73], [-0.01, 4.83, 6.61], [-0.0, 0.01, 10.02], [2.41, 2.41, 10.05], [2.41, 2.41, 13.42], [0.0, 4.82, 13.42], [0.0, 0.0, 16.83], [-2.41, 7.23, 16.83], [-2.4, 7.24, 20.2], [-4.8, 4.81, 20.25], [-0.03, 9.59, 23.71], [-2.44, 7.15, 23.56], [2.4, 7.24, 6.73], [4.81, 4.83, 6.61], [-0.0, 4.83, 10.02], [2.41, 7.23, 10.05], [2.41, 7.23, 13.42], [4.82, 4.82, 13.42], [0.0, 4.82, 16.83], [2.41, 7.23, 16.83], [-2.39, 2.4, 20.2], [0.01, 4.82, 20.25], [-0.03, 4.77, 23.72], [2.35, 7.18, 23.56], [-3.09, 5.08, 36.66], [0.31, 6.51, 36.65], [-2.13, 2.68, 35.88], [-2.1, 7.46, 35.88], [3.8, 5.07, 35.63], [0.3, 3.76, 35.62], [-2.58, 5.61, 33.8], [0.83, 7.02, 33.79], [-0.16, 4.55, 33.09], [4.59, 4.62, 33.09], [2.19, 3.43, 32.44], [-1.35, 2.16, 32.43], [-3.88, 4.52, 30.64], [-0.27, 5.73, 30.63], [2.08, 6.97, 30.05], [-2.64, 6.87, 30.05], [3.12, 4.53, 29.39], [-0.26, 3.09, 29.39], [-2.32, 6.0, 27.48], [1.22, 7.29, 27.48], [0.09, 4.93, 27.01], [-4.68, 4.88, 27.01], [2.53, 3.92, 26.5], [-0.87, 2.5, 26.5]], "largest_force_eV_per_A": 0.027}, "notes_on_the_results": {"known_limit": "Against measurements of liquid metals on crystals with a gap, this method's works of separation did worse than predicting no change. They are those of ideal, clean faces, and can be many times the measured ones, above all on diamond, SiC and nitrides. SrPo's gap here, which adds spin–orbit shifts from r²SCAN in VASP to HSE06's edges at a set of k-points, is probably wider than HSE06's own. ", "warnings": ["A negative barrier's size isn't reliable, since the edges were corrected after the charge had settled, and the k-mesh misses the band's extremum. It means that there is little or no barrier, and that the other is about the gap."]}, "run_times": ["structure search with the learned potential PET-MAD and D3 (48 atoms): 83 s on 16 vCPUs (AMD EPYC).", "r²SCAN+rVV10 potentials and edges of a bulk crystal in our DFT code (2 atoms): 3 s on 16 vCPUs (AMD EPYC).", "HSE06 band edges of a bulk crystal in our DFT code (2 atoms): 10 s on 16 vCPUs (AMD EPYC).", "r²SCAN+rVV10 relaxation of a slab in our DFT code, 2 runs (24 to 48 atoms): 74 to 3,170 s each on 16 vCPUs (AMD EPYC, Intel Xeon).", "r²SCAN+rVV10 single point of a slab in our DFT code, 2 runs (24 to 48 atoms): 181 to 602 s each on 16 vCPUs (AMD EPYC, Intel Xeon).", "r²SCAN+rVV10 relaxation of a slab in our DFT code (24 atoms): 91 s on 16 vCPUs (Intel Xeon).", "r²SCAN+rVV10 single point of a slab in our DFT code (24 atoms): 62 s on 16 vCPUs (Intel Xeon)."]}